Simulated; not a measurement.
{"material": "C2/m Y₂Si₂O₇(110) on R-3m NaLuS₂(0001)", "family": "junctions of semiconductors and insulators", "design": {"substrate": "NaLuS2", "film": "Y2Si2O7", "fit": 1}, "method": "One abrupt interface between two stoichiometric slabs in vacuum, at 0 K, with the film strained to the substrate. Indices are on the axes of each space group's standard setting. Each crystal was relaxed beforehand in r²SCAN+rVV10 in VASP. The learned potential PET-MAD ranked its faces and endings, and with D3 chose the arrangement, and but for magnetic metals and some other magnets set the film's thinning and inner displacements and each slab's far face, which DFT holds as they are. r²SCAN+rVV10 in our DFT code (PAW, 480 eV, dipole correction) relaxed up to 6 Å on each side of the interface, and the same atoms of each slab alone, for up to three pairs of endings. The values are those of the pair with the highest work of separation less the cost of its two cuts, which is the potential's less what the bare slabs gain in DFT. Band edges are those of the unstrained bulk crystals in HSE06, plus any spin–orbit shift from r²SCAN in VASP, lined up by the atoms' potentials in each slab's middle, and followed to the interface along any field there.", "check_against_measurements": {"summary": "The valence offsets were compared with published measurements on 103 pairs, whatever face was measured, and the conduction offsets on 40, many of them derived from measured gaps. They were 0.91 and 0.93 eV off (root mean square). Half of the valence offsets were within 0.38 eV, but 19 missed by over 1 eV, and the worst by 3.9 eV. Sorted afterwards, those with a face that is said to be made neutral by a partly filled plane, or with a warning of a field, did no better than predicting no change, and those with a gap of over 6 eV were about 1.2 eV off. The work and the dipole are unchecked. About a fifth of the library was added after this comparison: most of its magnets, ordered alloys and semimetals, every crystal of over 24 atoms, and those with Pr, Nd or a noble gas.", "properties": {"valence offset": {"bar": "missed, with a mean error in a change of 0.92 eV, against a bar of 0.35 and 1.76 for predicting no change", "least_change_taken_as_resolved": "0.95 eV"}, "conduction offset": {"bar": "missed, with a mean error in a change of 0.70 eV, against a bar of 0.35 and 1.42 for predicting no change", "least_change_taken_as_resolved": "0.95 eV"}}}, "known_limit": "Where our DFT code holds a lanthanide's 4f shell in the core, it uses pslibrary's PAW files with an added f projector. That projector was set by agreement with VASP, so a repeat in VASP isn't wholly independent.", "warnings": ["The 4f electrons of Lu are held in the core, as for a trivalent atom, by pslibrary's PAW files with an added f projector that was set by agreement with VASP.", "Nothing tests how far the two crystals would react in time, or whether this interface could be grown. Other faces, endings or oxygen contents can give very different values."], "caution": "Some of these results are doubtful; see the notes after them.", "substrate": {"formula": "NaLuS2", "space_group": "R-3m", "lattice_lengths_A": [3.865, 3.865, 19.616], "face": "(0001)", "cells_in_the_ending": 2, "outer_planes_before_relaxing": "Na, S₂ at 1.8 Å", "on_the_relaxed_bare_face": "each element's outermost atom lies at a depth of 0.0 Å for Na, 1.4 Å for S and 2.9 Å for Lu", "hse06_gap_eV": 3.25, "r2scan_rvv10_gap_without_spin_orbit_coupling_eV": 2.73, "spin_orbit_coupling_included": true, "bare_ionisation_energy_eV": 3.45, "bare_electron_affinity_eV": 0.21}, "film": {"formula": "Y2Si2O7", "space_group": "C2/m", "lattice_lengths_A": [6.876, 8.965, 4.718], "face": "(110)", "cells_in_the_ending": 1, "outer_planes_before_relaxing": "O₂, Y at 0.4 Å, Si at 0.9 Å, O at 1.6 Å", "on_the_relaxed_bare_face": "each element's outermost atom lies at a depth of 0.0 Å for O, 0.6 Å for Y and 1.0 Å for Si", "note": "The lattice lengths are the unstrained crystal's, and the bare levels the strained film's.", "hse06_gap_eV": 6.62, "r2scan_rvv10_gap_without_spin_orbit_coupling_eV": 5.37, "spin_orbit_coupling_included": true, "bare_ionisation_energy_eV": 7.89, "bare_electron_affinity_eV": 1.27}, "fit": "3 cells of Y₂Si₂O₇(110) on 6 of NaLuS₂(0001), with [1-1-2] along [1-210], in 77.6 Å² and 204 atoms; the film is strained by −0.6% and −1.6% in the plane and +1.1% along its normal", "values": {"valence_offset_eV": -2.02, "conduction_offset_eV": 1.35, "work_of_separation_J_per_m2": 0.64, "shortest_distance_across_A": 2.13, "interface_dipole_eV": 2.41, "alignment": "straddling (type I), with the lower conduction edge in NaLuS₂ and the higher valence edge in NaLuS₂"}, "standard_errors": {}, "definitions": {"valence_offset_eV": "The film's valence edge less the substrate's.", "conduction_offset_eV": "The film's conduction edge less the substrate's.", "work_of_separation_J_per_m2": "The energy to part the interface into two relaxed slabs, with the film still strained.", "shortest_distance_across_A": "The shortest distance between an atom of the substrate and one of the film.", "interface_dipole_eV": "How far joining raises the film's levels against the substrate's, from where a common vacuum level puts them."}, "search": ["the learned potential PET-MAD, with D3's dispersion, relaxed 32 placings, and has a work of separation of 0.71 J/m² for this one", "NaLuS₂(0001) is made neutral by a partly filled outer plane, and ends, before relaxing and in 2 cells of its face, in Na, S₂ at 1.8 Å", "Y₂Si₂O₇ ends, before relaxing and in one cell of its face, in O₂, Y at 0.4 Å, Si at 0.9 Å, O at 1.6 Å"], "other_endings": [], "bonding": "shortest distance across 2.13 Å (O–Na, the film's atom first); contacts within 1.17 times their covalent radii and 0.7 Å of both atoms' shortest: O–Na 7.7 per nm² at 2.13–2.67 Å, Si–Na 2.6 per nm² at 2.79–2.86 Å, Y–S 3.9 per nm² at 2.96–3.44 Å", "structure": {"cell_A": [[-7.73, 0.0, 0.0], [-1.932, -10.041, 0.0], [0.0, 0.0, 53.76]], "symbols": "Na S S Lu Lu S S Na Na S S Lu Lu S S Na Na S S Lu Lu S S Na Na S S Lu Lu S S Na Na S S Lu Lu S S Na Na S S Lu Lu S S Na Na S S Lu Lu S S Na Na S S Lu Lu S S Na Na S S Lu Lu S S Na O O Y Si O O O Si Y O O O O Y Si O O O Si Y O O O O Y Si O O O Si Y O O O O Y Si O O O Si Y O O O O Y Si O O O Si Y O O O O Y Si O O O Si Y O O O O Y Si O O O Si Y O O O O Y Si O O O Si Y O O O O Y Si O O O Si Y O O O O Y Si O O O Si Y O O O O Y Si O O O Si Y O O O O Y Si O O O Si Y O O", "substrate_atoms": 72, "positions_from_the_learned_potential_A": [[-7.76, -6.71, 6.51], [-1.94, -7.81, 7.92], [-7.73, -4.46, 7.88], [-5.78, -5.57, 9.38], [-1.96, -5.59, 9.4], [-7.72, -6.69, 10.87], [-3.88, -6.7, 10.88], [-7.73, -4.46, 12.65], [-1.93, -7.81, 12.65], [-1.93, -5.58, 14.45], [-5.8, -5.58, 14.45], [-3.86, -6.69, 15.92], [-7.73, -6.69, 15.92], [-7.73, -4.46, 17.4], [-1.93, -7.81, 17.4], [-5.8, -5.58, 19.19], [-1.93, -5.58, 19.19], [-7.79, -6.69, 20.98], [-3.81, -6.7, 20.97], [-1.95, -7.8, 22.56], [-7.68, -4.47, 22.5], [-5.78, -5.62, 23.83], [-1.87, -5.55, 24.15], [-7.02, -7.21, 25.6], [-3.89, -0.01, 6.51], [-5.8, -1.12, 7.92], [-5.79, -7.81, 7.88], [-3.85, -8.92, 9.38], [-7.75, -8.94, 9.4], [-5.79, -10.03, 10.87], [-0.01, -0.01, 10.88], [-5.8, -7.81, 12.65], [-5.8, -1.12, 12.65], [-7.73, -8.93, 14.45], [-3.86, -8.93, 14.45], [-7.73, -0.0, 15.92], [-3.86, -0.0, 15.92], [-5.8, -7.81, 17.4], [-5.8, -1.12, 17.4], [-3.86, -8.93, 19.19], [-7.73, -8.93, 19.19], [-3.82, -0.01, 20.92], [-1.98, -10.0, 20.97], [-5.81, -1.12, 22.34], [-5.8, -7.79, 22.38], [-3.95, -8.94, 24.07], [-7.71, -8.96, 23.78], [-4.24, -0.25, 25.46], [-1.96, -3.36, 6.51], [-3.87, -4.46, 7.92], [-1.93, -1.11, 7.88], [-7.72, -2.22, 9.38], [-3.89, -2.24, 9.4], [-1.92, -3.34, 10.87], [-5.81, -3.35, 10.88], [-1.93, -1.12, 12.65], [-3.86, -4.46, 12.65], [-3.86, -2.23, 14.45], [-7.73, -2.23, 14.45], [-5.8, -3.35, 15.92], [-1.93, -3.35, 15.92], [-1.93, -1.12, 17.4], [-3.86, -4.46, 17.4], [-7.73, -2.23, 19.19], [-3.86, -2.23, 19.19], [-1.92, -3.35, 21.03], [-5.79, -3.38, 20.92], [-3.89, -4.5, 22.47], [-1.92, -1.1, 22.46], [-7.59, -2.2, 23.97], [-3.98, -2.25, 23.83], [-1.97, -2.9, 25.19], [-7.79, -9.68, 46.98], [-3.9, -8.98, 47.25], [-2.02, -0.99, 46.61], [-5.37, -1.01, 46.28], [-3.9, -0.87, 45.54], [-6.41, -1.34, 45.03], [-1.26, -0.76, 44.6], [-6.24, -7.67, 43.89], [-3.28, -0.82, 43.39], [-2.64, -2.97, 43.08], [-6.22, -8.94, 42.88], [-4.77, -1.35, 41.71], [-1.85, -0.65, 41.7], [-7.72, -9.46, 41.28], [-4.7, -2.7, 40.81], [-3.24, -2.85, 40.09], [-4.54, -9.29, 39.63], [-7.12, -9.04, 39.15], [-5.66, -9.19, 38.44], [-2.64, -2.43, 37.97], [-6.58, -1.21, 37.55], [-3.66, -0.5, 37.54], [-4.12, -2.92, 36.27], [-1.2, -2.22, 36.26], [-5.14, -0.99, 35.84], [-0.83, -0.92, 35.37], [-5.82, -7.77, 34.65], [-1.96, -0.81, 34.19], [-4.54, -0.56, 33.71], [-3.08, -0.72, 33.0], [-6.5, -0.66, 32.53], [-4.64, -9.47, 32.11], [-3.01, -2.07, 32.1], [-0.3, -1.24, 31.09], [-5.1, -0.39, 30.61], [-4.53, -2.54, 30.39], [-6.54, -9.07, 29.85], [-5.1, -9.22, 29.1], [-1.83, -1.94, 29.26], [-4.16, -2.35, 28.19], [-2.58, -2.18, 27.81], [-3.9, -8.88, 27.06], [-2.44, -0.96, 26.76], [-6.04, -0.25, 26.85], [-1.35, -2.99, 46.98], [-5.19, -2.29, 47.25], [-5.24, -4.34, 46.61], [-0.87, -4.36, 46.28], [-7.12, -4.22, 45.54], [-1.9, -4.69, 45.03], [-4.48, -4.11, 44.6], [-7.53, -0.97, 43.89], [-6.5, -4.17, 43.39], [-5.87, -6.32, 43.08], [-7.5, -2.25, 42.88], [-7.99, -4.7, 41.71], [-5.07, -3.99, 41.7], [-1.28, -2.77, 41.28], [-7.92, -6.05, 40.81], [-6.46, -6.2, 40.09], [-5.82, -2.59, 39.63], [-0.67, -2.34, 39.15], [-6.95, -2.5, 38.44], [-5.86, -5.78, 37.97], [-2.07, -4.55, 37.55], [-6.88, -3.85, 37.54], [-7.34, -6.26, 36.27], [-4.42, -5.56, 36.26], [-8.36, -4.33, 35.84], [-4.05, -4.27, 35.37], [-7.1, -1.07, 34.65], [-5.18, -4.16, 34.19], [-7.76, -3.91, 33.71], [-6.3, -4.07, 33.0], [-1.99, -4.0, 32.53], [-5.93, -2.77, 32.11], [-6.23, -5.42, 32.1], [-3.54, -4.48, 30.94], [-8.38, -3.87, 30.69], [-7.74, -5.98, 30.34], [-8.15, -2.43, 29.99], [-6.83, -2.54, 29.05], [-5.02, -5.53, 29.15], [-7.33, -5.81, 27.96], [-5.69, -5.73, 27.65], [-6.07, -2.44, 27.04], [-5.45, -4.44, 26.74], [-1.92, -3.54, 27.22], [-4.57, -6.34, 46.98], [-8.41, -5.64, 47.25], [-8.46, -7.68, 46.61], [-4.09, -7.7, 46.28], [-2.61, -7.57, 45.54], [-5.12, -8.03, 45.03], [-7.7, -7.45, 44.6], [-3.02, -4.32, 43.89], [-1.99, -7.52, 43.39], [-9.09, -9.66, 43.08], [-2.99, -5.59, 42.88], [-3.48, -8.04, 41.71], [-8.29, -7.34, 41.7], [-4.5, -6.11, 41.28], [-3.41, -9.39, 40.81], [-1.95, -9.55, 40.09], [-1.31, -5.94, 39.63], [-3.89, -5.69, 39.15], [-2.44, -5.85, 38.44], [-9.08, -9.13, 37.97], [-5.29, -7.9, 37.55], [-2.37, -7.2, 37.54], [-2.83, -9.61, 36.27], [-7.64, -8.91, 36.26], [-3.85, -7.68, 35.84], [-7.27, -7.61, 35.37], [-2.6, -4.42, 34.65], [-8.4, -7.51, 34.19], [-3.25, -7.26, 33.71], [-1.79, -7.41, 33.0], [-5.21, -7.35, 32.53], [-1.42, -6.12, 32.11], [-1.72, -8.76, 32.1], [-6.64, -7.83, 30.9], [-3.79, -7.18, 30.82], [-3.23, -9.36, 30.46], [-3.62, -5.81, 30.02], [-2.26, -5.98, 29.12], [-7.68, -8.52, 28.78], [-2.33, -9.59, 28.45], [-8.71, -9.12, 27.67], [-1.63, -5.67, 27.11], [-1.63, -7.91, 26.76], [-5.12, -7.09, 26.99]], "relaxed_positions_A": [[-7.76, -6.71, 6.51], [-1.94, -7.81, 7.92], [-7.73, -4.46, 7.88], [-5.78, -5.57, 9.38], [-1.96, -5.59, 9.4], [-7.72, -6.69, 10.87], [-3.88, -6.7, 10.88], [-7.73, -4.46, 12.65], [-1.93, -7.81, 12.65], [-1.93, -5.58, 14.45], [-5.8, -5.58, 14.45], [-3.86, -6.69, 15.92], [-7.73, -6.69, 15.92], [-7.73, -4.46, 17.4], [-1.93, -7.81, 17.4], [-5.8, -5.58, 19.19], [-1.93, -5.58, 19.19], [-7.8, -6.69, 21.01], [-3.81, -6.71, 21.0], [-1.96, -7.8, 22.58], [-7.68, -4.47, 22.51], [-5.78, -5.62, 23.84], [-1.88, -5.55, 24.15], [-7.03, -7.21, 25.6], [-3.89, -0.01, 6.51], [-5.8, -1.12, 7.92], [-5.79, -7.81, 7.88], [-3.85, -8.92, 9.38], [-7.75, -8.94, 9.4], [-5.79, -10.03, 10.87], [-0.01, -0.01, 10.88], [-5.8, -7.81, 12.65], [-5.8, -1.12, 12.65], [-7.73, -8.93, 14.45], [-3.86, -8.93, 14.45], [-7.73, 0.0, 15.92], [-3.86, 0.0, 15.92], [-5.8, -7.81, 17.4], [-5.8, -1.12, 17.4], [-3.86, -8.93, 19.19], [-7.73, -8.93, 19.19], [-3.82, -0.01, 20.94], [-1.99, -10.0, 21.0], [-5.82, -1.11, 22.34], [-5.81, -7.79, 22.39], [-3.95, -8.94, 24.06], [-7.72, -8.96, 23.79], [-4.23, -0.23, 25.45], [-1.96, -3.36, 6.51], [-3.87, -4.46, 7.92], [-1.93, -1.11, 7.88], [-7.72, -2.22, 9.38], [-3.89, -2.24, 9.4], [-1.92, -3.34, 10.87], [-5.81, -3.35, 10.88], [-1.93, -1.12, 12.65], [-3.86, -4.46, 12.65], [-3.86, -2.23, 14.45], [-7.73, -2.23, 14.45], [-5.8, -3.35, 15.92], [-1.93, -3.35, 15.92], [-1.93, -1.12, 17.4], [-3.86, -4.46, 17.4], [-7.73, -2.23, 19.19], [-3.86, -2.23, 19.19], [-1.92, -3.36, 21.06], [-5.8, -3.38, 20.95], [-3.9, -4.5, 22.48], [-1.93, -1.1, 22.47], [-7.6, -2.19, 23.97], [-3.99, -2.24, 23.84], [-1.97, -2.91, 25.19], [-7.79, -9.69, 46.98], [-3.89, -8.99, 47.25], [-2.01, -0.99, 46.61], [-5.37, -1.01, 46.28], [-3.89, -0.87, 45.54], [-6.4, -1.34, 45.03], [-1.25, -0.76, 44.6], [-6.23, -7.67, 43.89], [-3.27, -0.83, 43.39], [-2.64, -2.97, 43.08], [-6.21, -8.94, 42.88], [-4.76, -1.35, 41.71], [-1.84, -0.65, 41.69], [-7.71, -9.46, 41.28], [-4.69, -2.7, 40.8], [-3.23, -2.86, 40.09], [-4.53, -9.29, 39.62], [-7.11, -9.04, 39.15], [-5.65, -9.19, 38.44], [-2.63, -2.44, 37.97], [-6.57, -1.21, 37.55], [-3.65, -0.5, 37.54], [-4.11, -2.92, 36.27], [-1.2, -2.22, 36.25], [-5.13, -0.99, 35.84], [-0.82, -0.92, 35.36], [-5.81, -7.77, 34.65], [-1.95, -0.82, 34.18], [-4.53, -0.56, 33.71], [-3.07, -0.72, 33.0], [-6.49, -0.66, 32.53], [-4.63, -9.47, 32.11], [-3.0, -2.07, 32.1], [-0.3, -1.24, 31.09], [-5.09, -0.39, 30.62], [-4.53, -2.55, 30.39], [-6.54, -9.07, 29.86], [-5.1, -9.23, 29.12], [-1.83, -1.94, 29.27], [-4.15, -2.36, 28.19], [-2.57, -2.18, 27.81], [-3.88, -8.88, 27.04], [-2.44, -0.96, 26.76], [-6.02, -0.24, 26.86], [-1.34, -2.99, 46.98], [-5.18, -2.29, 47.25], [-5.23, -4.34, 46.61], [-0.86, -4.36, 46.28], [-7.11, -4.22, 45.54], [-1.89, -4.69, 45.03], [-4.47, -4.11, 44.6], [-7.52, -0.98, 43.89], [-6.49, -4.17, 43.39], [-5.86, -6.32, 43.08], [-7.5, -2.25, 42.88], [-7.98, -4.7, 41.71], [-5.06, -4.0, 41.69], [-1.27, -2.77, 41.28], [-7.91, -6.05, 40.8], [-6.46, -6.2, 40.09], [-5.82, -2.6, 39.62], [-0.67, -2.34, 39.15], [-6.94, -2.5, 38.44], [-5.85, -5.78, 37.97], [-2.06, -4.55, 37.55], [-6.87, -3.85, 37.54], [-7.33, -6.27, 36.27], [-4.42, -5.56, 36.25], [-8.35, -4.33, 35.84], [-4.04, -4.27, 35.36], [-7.1, -1.08, 34.65], [-5.17, -4.16, 34.18], [-7.75, -3.91, 33.71], [-6.29, -4.07, 33.0], [-1.99, -4.0, 32.53], [-5.92, -2.78, 32.11], [-6.22, -5.42, 32.1], [-3.53, -4.49, 30.95], [-8.37, -3.87, 30.7], [-7.73, -5.98, 30.33], [-8.14, -2.43, 30.0], [-6.82, -2.54, 29.06], [-5.02, -5.53, 29.16], [-7.33, -5.82, 27.96], [-5.7, -5.73, 27.66], [-6.07, -2.44, 27.04], [-5.45, -4.44, 26.76], [-1.89, -3.53, 27.22], [-4.56, -6.34, 46.98], [-8.4, -5.64, 47.25], [-8.45, -7.69, 46.61], [-4.08, -7.7, 46.28], [-2.6, -7.57, 45.54], [-5.11, -8.03, 45.03], [-7.69, -7.46, 44.6], [-3.01, -4.32, 43.89], [-1.98, -7.52, 43.39], [-9.08, -9.66, 43.08], [-2.99, -5.59, 42.88], [-3.47, -8.05, 41.71], [-8.28, -7.34, 41.69], [-4.49, -6.11, 41.28], [-3.4, -9.39, 40.8], [-1.95, -9.55, 40.09], [-1.31, -5.94, 39.62], [-3.89, -5.69, 39.15], [-2.43, -5.85, 38.44], [-9.07, -9.13, 37.97], [-5.28, -7.9, 37.55], [-2.36, -7.2, 37.54], [-2.83, -9.61, 36.27], [-7.64, -8.91, 36.25], [-3.84, -7.68, 35.84], [-7.27, -7.61, 35.36], [-2.59, -4.42, 34.65], [-8.39, -7.51, 34.18], [-3.24, -7.26, 33.71], [-1.78, -7.42, 33.0], [-5.21, -7.35, 32.53], [-1.41, -6.12, 32.11], [-1.72, -8.77, 32.1], [-6.64, -7.83, 30.92], [-3.78, -7.19, 30.83], [-3.22, -9.36, 30.45], [-3.62, -5.81, 30.02], [-2.27, -5.98, 29.11], [-7.68, -8.52, 28.8], [-2.33, -9.6, 28.44], [-8.7, -9.12, 27.67], [-1.62, -5.67, 27.09], [-1.6, -7.9, 26.76], [-5.13, -7.1, 27.01]], "largest_force_eV_per_A": 0.063}, "notes_on_the_results": {"warnings": ["NaLuS₂'s bare levels, and so the dipole, are those of its partly filled plane, and may be far from a real surface's. So may the line-up, where the crystals hardly bond."]}, "run_times": ["structure search with the learned potential PET-MAD and D3 (204 atoms): 584 s on 16 vCPUs (AMD EPYC).", "r²SCAN+rVV10 potentials and edges of a bulk crystal in our DFT code (4 atoms): 4 s on 16 vCPUs (AMD EPYC).", "HSE06 band edges of a bulk crystal in our DFT code (4 atoms): 17 s on 16 vCPUs (AMD EPYC).", "r²SCAN+rVV10 potentials and edges of a bulk crystal in our DFT code (11 atoms): 6 s on 16 vCPUs (AMD EPYC).", "HSE06 band edges of a bulk crystal in our DFT code (11 atoms): 8 s on 16 vCPUs (AMD EPYC).", "r²SCAN+rVV10 relaxation of a slab in our DFT code, 2 runs (72 to 204 atoms): 145 to 2,179 s each on 16 vCPUs (AMD EPYC, Intel Xeon).", "r²SCAN+rVV10 single point of a slab in our DFT code, 2 runs (72 to 204 atoms): 73 to 882 s each on 16 vCPUs (AMD EPYC).", "r²SCAN+rVV10 relaxation of a slab in our DFT code (132 atoms): 117 s on 16 vCPUs (AMD EPYC).", "r²SCAN+rVV10 single point of a slab in our DFT code (132 atoms): 59 s on 16 vCPUs (AMD EPYC)."]}